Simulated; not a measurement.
{"material": "P6₃/mmc Hf(0001) on P-3m1 CaMg₂Bi₂(0001)", "family": "metals on semiconductors and insulators", "design": {"substrate": "CaMg2Bi2", "film": "Hf", "fit": 1}, "method": "One abrupt interface between two stoichiometric slabs in vacuum, at 0 K, with the film strained to the substrate. Indices are on the axes of each space group's standard setting. Each crystal was relaxed beforehand in r²SCAN+rVV10 in VASP. The learned potential PET-MAD ranked its faces and endings, and with D3 chose the arrangement, and but for magnetic metals and some other magnets set the film's thinning and inner displacements and each slab's far face, which DFT holds as they are. r²SCAN+rVV10 in our DFT code (PAW, 480 eV, dipole correction) relaxed up to 6 Å on each side of the interface, and the same atoms of each slab alone, for up to three pairs of endings. The values are those of the pair with the highest work of separation less the cost of its two cuts, which is the potential's less what the bare slabs gain in DFT. Band edges are those of the unstrained bulk crystals in HSE06, plus any spin–orbit shift, lined up by the atoms' potentials in each slab's middle, and followed to the interface along any field there. The spin–orbit shifts of CaMg₂Bi₂ are HSE06's own, on that build. They're how far the whole zone's edges move, against the mean potential, when the coupling is turned on.", "check_against_measurements": {"summary": "The barriers were compared with published measurements on 249 pairs, whatever face was measured and with a pair's two barriers related by its measured gap, and were 0.45 eV off for electrons and 0.53 for holes (root mean square), with the largest misses on wide gaps. Their differences between two substrates under one metal beat predicting none, though for electrons only narrowly without the gaps of over 5 eV, but those between two metals on one substrate didn't: they were 0.44 eV off against 0.38, though 70% of those measured at 0.2 eV or more had the right sign. The works were compared with those of 62 pairs, mostly from liquid drops on ceramics or glass and then raised by 28% (the median by which the solid metals' calculated surface energies exceed their liquids' measured surface tensions), and were 0.76 J/m² too high on average, most of all on nitrides, SiC and diamond, and their differences were worse than predicting none (1.04 against 0.54 J/m²). The dipole is unchecked. Where two metals' barriers were calculated to differ by 0.65 eV or more, the measured difference was typically a third of that, so a ranking of metals is the calculation's, and may not hold in real contacts. The 25 electron barriers that were calculated at 0.6 eV or less, with 1.5 eV or more for holes, were 0.5 eV too low on average. About a fifth of the library was added after this comparison: most of its magnets, ordered alloys and semimetals, every crystal of over 24 atoms, and those with Pr, Nd or a noble gas. Eleven electron barriers with those metals, seven of them Cr's, were then 0.77 eV off, or 0.43 without Cr on BN, which was 2.2 eV too low. Three more were stopped unfinished.", "properties": {"electron barrier": {"bar": "missed, with an error in a change of substrate of 0.63 eV, against a bar of 0.40 and 1.31 for predicting no change", "least_change_taken_as_resolved": "0.65 eV"}, "hole barrier": {"bar": "missed, with an error in a change of substrate of 0.80 eV, against a bar of 0.40 and 1.71 for predicting no change", "least_change_taken_as_resolved": "0.8 eV"}}, "failed": {"a barrier's change between two metals on one substrate": "an error of 0.44 eV, against a bar of 0.40 and 0.38 for predicting no change", "work of separation": "an error in a change of 1.04 J/m², against a bar of 0.45 and 0.54 for predicting no change"}}, "known_limit": "Against measurements of liquid metals on crystals with a gap, this method's works of separation did worse than predicting no change. They are those of ideal, clean faces, and can be many times the measured ones, above all on diamond, SiC and nitrides.", "warnings": ["Nothing tests how far the two crystals would react in time, or whether this interface could be grown. Other faces, endings or oxygen contents can give very different values."], "caution": "Some of these results are doubtful; see the notes after them.", "substrate": {"formula": "CaMg2Bi2", "space_group": "P-3m1", "lattice_lengths_A": [4.734, 4.734, 7.651], "face": "(0001)", "cells_in_the_ending": 1, "outer_planes_before_relaxing": "Mg, Bi at 1.0 Å, Ca at 2.8 Å", "on_the_relaxed_bare_face": "each element's outermost atom lies at a depth of 0.0 Å for Mg, 0.6 Å for Bi and 2.6 Å for Ca", "hse06_gap_eV": 0.5, "r2scan_rvv10_gap_without_spin_orbit_coupling_eV": 1.05, "spin_orbit_coupling_included": true, "bare_ionisation_energy_eV": 3.22, "bare_electron_affinity_eV": 2.72}, "film": {"formula": "Hf", "space_group": "P6_3/mmc", "lattice_lengths_A": [3.183, 3.183, 5.022], "face": "(0001)", "cells_in_the_ending": 1, "outer_planes_before_relaxing": "Hf, Hf at 2.5 Å", "note": "The lattice lengths are the unstrained crystal's, and the bare levels the strained film's.", "bare_work_function_eV": 4.65}, "fit": "9 cells of Hf(0001) on 4 of CaMg₂Bi₂(0001), with [2-1-10] along [11-20], in 77.6 Å² and 105 atoms; the film is strained by −0.8% and −0.8% in the plane and +0.3% along its normal", "values": {"electron_barrier_eV": 0.44, "hole_barrier_eV": 0.06, "work_of_separation_J_per_m2": 1.69, "shortest_distance_across_A": 2.89, "interface_dipole_eV": 1.49}, "standard_errors": {}, "definitions": {"electron_barrier_eV": "The substrate's conduction edge less the Fermi level.", "hole_barrier_eV": "The Fermi level less the substrate's valence edge.", "work_of_separation_J_per_m2": "The energy to part the interface into two relaxed slabs, with the film still strained.", "shortest_distance_across_A": "The shortest distance between an atom of the substrate and one of the film.", "interface_dipole_eV": "How far joining raises the film's levels against the substrate's, from where a common vacuum level puts them."}, "search": ["the learned potential PET-MAD, with D3's dispersion, relaxed 32 placings, and has a work of separation of 1.86 J/m² for this one", "CaMg₂Bi₂ ends, before relaxing and in one cell of its face, in Mg, Bi at 1.0 Å, Ca at 2.8 Å", "Hf ends, before relaxing and in one cell of its face, in Hf, Hf at 2.5 Å"], "other_endings": [], "bonding": "shortest distance across 2.89 Å (Hf–Mg, the film's atom first); contacts within 1.17 times their covalent radii and 0.7 Å of both atoms' shortest: Hf–Mg 15.5 per nm² at 2.89–3.33 Å, Hf–Bi 11.6 per nm² at 3.17–3.48 Å", "structure": {"cell_A": [[9.468, 0.0, 0.0], [-4.734, 8.2, 0.0], [0.0, 0.0, 48.0]], "symbols": "Mg Bi Ca Bi Mg Mg Bi Ca Bi Mg Mg Bi Ca Bi Mg Mg Bi Ca Bi Mg Mg Bi Ca Bi Mg Mg Bi Ca Bi Mg Mg Bi Ca Bi Mg Mg Bi Ca Bi Mg Mg Bi Ca Bi Mg Mg Bi Ca Bi Mg Mg Bi Ca Bi Mg Mg Bi Ca Bi Mg Hf Hf Hf Hf Hf Hf Hf Hf Hf Hf Hf Hf Hf Hf Hf Hf Hf Hf Hf Hf Hf Hf Hf Hf Hf Hf Hf Hf Hf Hf Hf Hf Hf Hf Hf Hf Hf Hf Hf Hf Hf Hf Hf Hf Hf", "substrate_atoms": 60, "positions_from_the_learned_potential_A": [[2.37, 1.37, 7.42], [0.0, 2.74, 8.04], [0.0, 0.0, 10.01], [2.37, 1.37, 11.87], [0.0, 2.73, 12.86], [2.37, 1.37, 14.83], [0.0, 2.73, 15.82], [0.0, 0.0, 17.67], [2.37, 1.37, 19.52], [0.0, 2.73, 20.51], [2.37, 1.37, 22.48], [0.03, 2.73, 23.5], [-4.64, 8.08, 25.42], [2.35, 0.99, 28.01], [-0.32, 2.57, 28.03], [-0.0, 5.47, 7.42], [-2.37, 6.84, 8.04], [-2.36, 4.1, 10.01], [0.0, 5.47, 11.87], [-2.37, 6.83, 12.86], [0.0, 5.47, 14.83], [-2.37, 6.83, 15.82], [-2.37, 4.1, 17.67], [0.0, 5.47, 19.52], [-2.37, 6.83, 20.51], [0.0, 5.47, 22.48], [-2.37, 6.87, 23.5], [-2.36, 4.21, 25.12], [0.34, 5.42, 27.57], [-2.38, 6.01, 28.1], [7.1, 1.37, 7.42], [4.73, 2.74, 8.04], [4.74, 0.0, 10.01], [7.1, 1.37, 11.87], [4.73, 2.73, 12.86], [7.1, 1.37, 14.83], [4.73, 2.73, 15.82], [4.73, 0.0, 17.67], [7.1, 1.37, 19.52], [4.73, 2.73, 20.51], [7.1, 1.37, 22.48], [4.7, 2.73, 23.51], [-0.12, 8.08, 25.41], [7.08, 1.5, 26.42], [5.02, 2.56, 28.04], [4.73, 5.47, 7.42], [2.37, 6.84, 8.04], [2.37, 4.1, 10.01], [4.73, 5.47, 11.87], [2.37, 6.83, 12.86], [4.73, 5.47, 14.83], [2.37, 6.83, 15.82], [2.37, 4.1, 17.67], [4.73, 5.47, 19.52], [2.37, 6.83, 20.51], [4.73, 5.47, 22.48], [2.36, 6.82, 23.51], [2.36, 4.08, 25.33], [4.36, 5.43, 27.59], [2.35, 7.51, 28.07], [3.93, 1.68, 40.58], [5.51, 2.59, 38.15], [3.93, 1.68, 35.58], [5.55, 2.6, 33.06], [3.97, 1.7, 30.66], [7.09, 1.68, 40.58], [-0.8, 2.59, 38.15], [7.09, 1.68, 35.58], [-0.84, 2.6, 33.06], [7.09, 1.65, 30.35], [0.77, 1.68, 40.58], [2.35, 2.59, 38.15], [0.78, 1.68, 35.58], [2.35, 2.63, 33.01], [0.73, 1.7, 30.66], [0.77, 7.15, 40.58], [2.35, 8.06, 38.15], [0.78, 7.15, 35.58], [2.35, 8.08, 33.04], [0.78, 7.13, 30.58], [3.93, 7.15, 40.58], [-3.96, 8.06, 38.15], [3.93, 7.15, 35.58], [-3.98, 8.06, 33.07], [3.92, 7.14, 30.58], [-2.38, 7.15, 40.58], [-0.8, 8.06, 38.15], [-2.38, 7.15, 35.58], [-0.79, 8.06, 33.07], [-2.38, 7.19, 30.73], [2.35, 4.41, 40.58], [3.93, 5.32, 38.15], [2.36, 4.42, 35.58], [3.9, 5.29, 32.94], [2.35, 4.41, 30.13], [5.51, 4.41, 40.58], [-2.38, 5.32, 38.15], [5.51, 4.42, 35.58], [-2.38, 5.32, 33.07], [5.54, 4.41, 30.5], [-0.8, 4.41, 40.58], [0.78, 5.32, 38.15], [-0.8, 4.42, 35.58], [0.8, 5.28, 32.94], [-0.84, 4.41, 30.5]], "relaxed_positions_A": [[2.37, 1.37, 7.42], [0.0, 2.74, 8.04], [0.0, 0.0, 10.01], [2.37, 1.37, 11.87], [0.0, 2.73, 12.86], [2.37, 1.37, 14.83], [0.0, 2.73, 15.82], [0.0, 0.0, 17.67], [2.37, 1.37, 19.52], [0.0, 2.73, 20.51], [2.37, 1.37, 22.48], [0.03, 2.73, 23.49], [-4.61, 8.07, 25.47], [2.37, 1.06, 28.02], [-0.4, 2.55, 28.06], [-0.0, 5.47, 7.42], [-2.37, 6.84, 8.04], [-2.36, 4.1, 10.01], [0.0, 5.47, 11.87], [-2.37, 6.83, 12.86], [0.0, 5.47, 14.83], [-2.37, 6.83, 15.82], [-2.37, 4.1, 17.67], [0.0, 5.47, 19.52], [-2.37, 6.83, 20.51], [0.0, 5.47, 22.48], [-2.37, 6.87, 23.47], [-2.36, 4.24, 25.16], [0.38, 5.4, 27.6], [-2.36, 6.02, 28.1], [7.1, 1.37, 7.42], [4.73, 2.74, 8.04], [4.74, 0.0, 10.01], [7.1, 1.37, 11.87], [4.73, 2.73, 12.86], [7.1, 1.37, 14.83], [4.73, 2.73, 15.82], [4.73, 0.0, 17.67], [7.1, 1.37, 19.52], [4.73, 2.73, 20.51], [7.1, 1.37, 22.48], [4.71, 2.73, 23.49], [-0.15, 8.06, 25.47], [7.08, 1.49, 26.33], [5.09, 2.57, 28.07], [4.73, 5.47, 7.42], [2.37, 6.84, 8.04], [2.37, 4.1, 10.01], [4.73, 5.47, 11.87], [2.37, 6.83, 12.86], [4.73, 5.47, 14.83], [2.37, 6.83, 15.82], [2.37, 4.1, 17.67], [4.73, 5.47, 19.52], [2.37, 6.83, 20.51], [4.73, 5.47, 22.48], [2.37, 6.82, 23.5], [2.37, 4.09, 25.33], [4.35, 5.44, 27.64], [2.35, 7.59, 28.1], [3.93, 1.66, 40.55], [5.51, 2.57, 38.12], [3.94, 1.66, 35.55], [5.54, 2.59, 33.03], [4.0, 1.65, 30.67], [7.09, 1.66, 40.55], [-0.8, 2.57, 38.12], [7.09, 1.66, 35.55], [-0.84, 2.58, 33.03], [7.08, 1.65, 30.46], [0.78, 1.66, 40.55], [2.36, 2.57, 38.12], [0.78, 1.66, 35.55], [2.34, 2.62, 32.94], [0.71, 1.64, 30.66], [0.78, 7.13, 40.55], [2.36, 8.04, 38.12], [0.78, 7.13, 35.55], [2.34, 8.07, 33.0], [0.75, 7.15, 30.58], [3.93, 7.13, 40.55], [-3.95, 8.04, 38.12], [3.94, 7.13, 35.55], [-3.99, 8.04, 33.07], [3.93, 7.16, 30.59], [-2.38, 7.13, 40.55], [-0.8, 8.04, 38.12], [-2.38, 7.13, 35.55], [-0.78, 8.04, 33.07], [-2.39, 7.18, 30.74], [2.36, 4.4, 40.55], [3.94, 5.31, 38.12], [2.36, 4.4, 35.55], [3.88, 5.28, 32.9], [2.36, 4.37, 30.26], [5.51, 4.4, 40.55], [-2.38, 5.31, 38.12], [5.51, 4.4, 35.55], [-2.38, 5.31, 33.05], [5.55, 4.39, 30.55], [-0.8, 4.4, 40.55], [0.78, 5.31, 38.12], [-0.8, 4.4, 35.55], [0.8, 5.26, 32.91], [-0.87, 4.39, 30.52]], "largest_force_eV_per_A": 0.046}, "notes_on_the_results": {"warnings": ["The comparison with measurements had no search of the whole zone, and took every spin–orbit shift from r²SCAN, so it doesn't test how the edges of CaMg₂Bi₂ are found here."]}, "run_times": ["structure search with the learned potential PET-MAD and D3 (105 atoms): 101 s on 16 vCPUs (AMD EPYC).", "r²SCAN+rVV10 potentials and edges of a bulk crystal in our DFT code (5 atoms): 5 s on 16 vCPUs (AMD EPYC).", "HSE06 band edges of a bulk crystal in our DFT code (5 atoms): 15 s on 16 vCPUs (AMD EPYC).", "r²SCAN+rVV10 relaxation of a slab in our DFT code, 3 runs (45 to 105 atoms): 62 to 615 s each on 16 vCPUs (Intel Xeon).", "r²SCAN+rVV10 single point of a slab in our DFT code, 3 runs (45 to 105 atoms): 26 to 399 s each on 16 vCPUs (AMD EPYC, Intel Xeon).", "HSE06 band edges of CaMg₂Bi₂, at listed points and over the zone, in our DFT code (5 atoms): 13 s on 16 vCPUs (AMD EPYC).", "HSE06 band edges of CaMg₂Bi₂ over the zone, without and with spin–orbit coupling, each started from r²SCAN, in our DFT code (5 atoms): 109 s on 16 vCPUs (Intel Xeon)."]}